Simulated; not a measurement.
{"material": "Pnma Zr₃N₄(100) on P-31m CdAs₂O₆(10-10)", "family": "junctions of semiconductors and insulators", "design": {"substrate": "CdAs2O6", "film": "Zr3N4", "fit": 1}, "method": "One abrupt interface between two stoichiometric slabs in vacuum, at 0 K, with the film strained to the substrate. Indices are on the axes of each space group's standard setting. Each crystal was relaxed beforehand in r²SCAN+rVV10 in VASP. The learned potential PET-MAD ranked its faces and endings, and with D3 chose the arrangement, and but for magnetic metals and some other magnets set the film's thinning and inner displacements and each slab's far face, which DFT holds as they are. r²SCAN+rVV10 in our DFT code (PAW, 480 eV, dipole correction) relaxed up to 6 Å on each side of the interface, and the same atoms of each slab alone, for up to three pairs of endings. The values are those of the pair with the highest work of separation less the cost of its two cuts, which is the potential's less what the bare slabs gain in DFT. Band edges are those of the unstrained bulk crystals in HSE06, plus any spin–orbit shift from r²SCAN in VASP, lined up by the atoms' potentials in each slab's middle, and followed to the interface along any field there.", "check_against_measurements": {"summary": "The valence offsets were compared with published measurements on 103 pairs, whatever face was measured, and the conduction offsets on 40, many of them derived from measured gaps. They were 0.91 and 0.93 eV off (root mean square). Half of the valence offsets were within 0.38 eV, but 19 missed by over 1 eV, and the worst by 3.9 eV. Sorted afterwards, those with a face that is said to be made neutral by a partly filled plane, or with a warning of a field, did no better than predicting no change, and those with a gap of over 6 eV were about 1.2 eV off. The work and the dipole are unchecked. About a fifth of the library was added after this comparison: most of its magnets, ordered alloys and semimetals, every crystal of over 24 atoms, and those with Pr, Nd or a noble gas.", "properties": {"valence offset": {"bar": "missed, with a mean error in a change of 0.92 eV, against a bar of 0.35 and 1.76 for predicting no change", "least_change_taken_as_resolved": "0.95 eV"}, "conduction offset": {"bar": "missed, with a mean error in a change of 0.70 eV, against a bar of 0.35 and 1.42 for predicting no change", "least_change_taken_as_resolved": "0.95 eV"}}}, "warnings": ["Only those faces of Zr₃N₄ that have small cells were tried, so it may have one of lower energy.", "Nothing tests how far the two crystals would react in time, or whether this interface could be grown. Other faces, endings or oxygen contents can give very different values."], "caution": "Some of these results are doubtful; see the notes after them.", "substrate": {"formula": "CdAs2O6", "space_group": "P-31m", "lattice_lengths_A": [4.844, 4.844, 4.877], "face": "(10-10)", "cells_in_the_ending": 1, "outer_planes_before_relaxing": "AsO₂, CdO₂ at 1.6 Å, AsO₂ at 3.1 Å", "on_the_relaxed_bare_face": "each element's outermost atom lies at a depth of 0.0 Å for O, 1.0 Å for As and 2.1 Å for Cd", "hse06_gap_eV": 4.22, "r2scan_rvv10_gap_without_spin_orbit_coupling_eV": 3.05, "spin_orbit_coupling_included": true, "bare_ionisation_energy_eV": 10.61, "bare_electron_affinity_eV": 6.39}, "film": {"formula": "Zr3N4", "space_group": "Pnma", "lattice_lengths_A": [9.764, 3.279, 10.813], "face": "(100)", "cells_in_the_ending": 1, "outer_planes_before_relaxing": "ZrN, N at 0.9 Å, ZrN at 1.3 Å, Zr at 1.6 Å (the cut goes through a plane of ZrN₂, and leaves it partly filled, with ZrN)", "on_the_relaxed_bare_face": "each element's outermost atom lies at a depth of 0.0 Å for N and 0.5 Å for Zr", "note": "The lattice lengths are the unstrained crystal's, and the bare levels the strained film's.", "hse06_gap_eV": 1.95, "r2scan_rvv10_gap_without_spin_orbit_coupling_eV": 1.4, "spin_orbit_coupling_included": true, "bare_ionisation_energy_eV": 5.36, "bare_electron_affinity_eV": 3.41}, "fit": "2 cells of Zr₃N₄(100) on 3 of CdAs₂O₆(10-10), with [010] along [1-21-3], in 70.9 Å² and 275 atoms; the film is strained by +4.8% and −4.7% in the plane and −0.7% along its normal", "values": {"valence_offset_eV": 3.17, "conduction_offset_eV": 0.9, "work_of_separation_J_per_m2": 1.68, "shortest_distance_across_A": 1.78, "interface_dipole_eV": -2.08, "alignment": "staggered (type II), with the lower conduction edge in CdAs₂O₆ and the higher valence edge in Zr₃N₄"}, "standard_errors": {}, "definitions": {"valence_offset_eV": "The film's valence edge less the substrate's.", "conduction_offset_eV": "The film's conduction edge less the substrate's.", "work_of_separation_J_per_m2": "The energy to part the interface into two relaxed slabs, with the film still strained.", "shortest_distance_across_A": "The shortest distance between an atom of the substrate and one of the film.", "interface_dipole_eV": "How far joining raises the film's levels against the substrate's, from where a common vacuum level puts them."}, "search": ["the learned potential PET-MAD, with D3's dispersion, relaxed 30 placings of 3 pairs of endings, and has a work of separation of 1.83 J/m² for this one", "CdAs₂O₆ ends, before relaxing and in one cell of its face, in AsO₂, CdO₂ at 1.6 Å, AsO₂ at 3.1 Å", "Zr₃N₄ ends, before relaxing and in one cell of its face, in ZrN, N at 0.9 Å, ZrN at 1.3 Å, Zr at 1.6 Å (the cut goes through a plane of ZrN₂, and leaves it partly filled, with ZrN)"], "other_endings": ["in the same DFT with Zr₃N₄ ending in ZrN, N at 1.2 Å, ZrN at 1.6 Å, Zr at 1.9 Å (the cut goes through a plane of ZrN₂, and leaves it partly filled, with ZrN), which ranks 0.10 J/m² behind: valence offset +4.10 eV, conduction offset +1.83 eV, dipole −0.83 eV and work of separation 1.35 J/m², with a bare ionisation energy of 5.68 eV for Zr₃N₄ and N–As nearest across (its joined cell's furthest atom, of O, moved 1.70 Å; less sure, for a field in a slab, charge in r²SCAN's own bands, a rearranged joined cell, a rearranged bare slab and the start of a reaction or of mixing)", "in the same DFT with Zr₃N₄ ending in N, Zr at 0.7 Å, ZrN at 1.1 Å, N at 1.5 Å (the cut goes through a plane of N₂, and leaves it partly filled, with N), which ranks 0.41 J/m² behind: valence offset +3.34 eV, conduction offset +1.07 eV, dipole −1.97 eV and work of separation 1.50 J/m², with a bare ionisation energy of 5.30 eV for Zr₃N₄ and N–As nearest across (its joined cell's furthest atom, of O, moved 1.21 Å; less sure, for a field in a slab, next to no gap in the joined cell, states deep in a bare slab's gap, a rearranged joined cell and a rearranged bare slab)"], "bonding": "shortest distance across 1.78 Å (N–As, the film's atom first); contacts within 1.17 times their covalent radii and 0.7 Å of both atoms' shortest: N–As 1.4 per nm² at 1.78 Å, N–Cd 1.4 per nm² at 2.17 Å, Zr–O 8.5 per nm² at 2.18–2.62 Å", "structure": {"cell_A": [[4.844, 4.877, 0.0], [-9.688, 4.877, 0.0], [0.0, 0.0, 60.48]], "symbols": "O O As Cd O O As O O O O As Cd O O As O O O O As Cd O O As O O O O As Cd O O As O O O O As Cd O O As O O O O As Cd O O As O O O O As Cd O O As O O O O As Cd O O As O O O O As Cd O O As O O O O As Cd O O As O O O O As Cd O O As O O O O As Cd O O As O O O O As Cd O O As O O O O As Cd O O As O O O O As Cd O O As O O N Zr N Zr N Zr N N Zr N Zr N Zr N N Zr N Zr N Zr N N Zr N Zr N Zr N N Zr N Zr N Zr N N Zr N Zr N Zr N N Zr N Zr N Zr N N Zr N Zr N Zr N N Zr N Zr N Zr N N Zr N Zr N Zr N N Zr N Zr N Zr N N Zr N Zr N Zr N N Zr N Zr N Zr N N Zr N Zr N Zr N N Zr N Zr N Zr N N Zr N Zr N Zr N N Zr N Zr N Zr N N Zr N Zr N Zr N N Zr N Zr N Zr N N Zr N Zr N Zr N", "substrate_atoms": 135, "positions_from_the_learned_potential_A": [[-1.24, 6.32, 7.29], [-3.59, 8.29, 7.27], [-2.42, 7.31, 7.89], [-0.0, 4.88, 8.89], [-6.57, 3.44, 9.22], [-3.12, 6.31, 9.22], [-2.42, 7.31, 10.63], [-3.93, 8.35, 10.74], [-0.92, 6.28, 10.74], [-3.33, 6.3, 11.83], [-6.36, 3.46, 11.82], [-4.84, 7.31, 11.96], [-2.42, 4.88, 13.37], [-4.24, 8.34, 13.37], [-0.6, 6.29, 13.37], [-0.0, 7.32, 14.76], [-6.36, 3.46, 14.94], [-3.33, 6.29, 14.94], [-0.91, 6.29, 15.98], [-3.93, 8.34, 15.98], [-2.42, 7.32, 16.16], [-0.0, 4.88, 17.56], [-6.66, 3.46, 17.56], [-3.02, 6.29, 17.56], [-2.42, 7.32, 18.96], [-3.93, 8.34, 19.14], [-0.91, 6.29, 19.14], [-3.33, 6.29, 20.18], [-6.36, 3.46, 20.18], [-4.84, 7.32, 20.36], [-2.42, 4.88, 21.76], [-4.24, 8.34, 21.76], [-0.6, 6.29, 21.76], [-0.0, 7.31, 23.14], [-6.38, 3.43, 23.28], [-3.35, 6.28, 23.38], [-0.91, 6.26, 24.38], [-3.94, 8.33, 24.45], [-2.4, 7.32, 24.51], [-4.93, 5.22, 25.96], [-6.4, 3.45, 25.83], [-2.97, 6.41, 26.05], [-2.06, 7.39, 27.23], [-3.03, 8.54, 27.93], [-0.98, 6.37, 27.96], [-6.09, 6.32, 7.29], [1.26, 3.41, 7.27], [-7.26, 7.31, 7.89], [-4.85, 4.88, 8.89], [3.12, 3.44, 9.22], [-7.97, 6.31, 9.22], [-7.27, 7.31, 10.63], [0.92, 3.47, 10.74], [-5.76, 6.28, 10.74], [-8.17, 6.3, 11.83], [3.33, 3.46, 11.82], [-0.0, 2.44, 11.96], [-7.27, 4.88, 13.37], [0.6, 3.46, 13.37], [-5.45, 6.29, 13.37], [-4.84, 7.32, 14.76], [3.33, 3.46, 14.94], [-8.18, 6.29, 14.94], [-5.75, 6.29, 15.98], [0.91, 3.46, 15.98], [-7.27, 7.32, 16.16], [-4.84, 4.88, 17.56], [3.02, 3.46, 17.56], [-7.87, 6.29, 17.56], [2.42, 2.44, 18.96], [0.91, 3.46, 19.14], [-5.75, 6.29, 19.14], [-8.18, 6.29, 20.18], [3.33, 3.46, 20.18], [0.0, 2.44, 20.36], [-7.27, 4.88, 21.76], [0.6, 3.46, 21.76], [-5.45, 6.29, 21.76], [-4.86, 7.33, 23.13], [3.32, 3.47, 23.3], [-8.21, 6.28, 23.31], [-5.8, 6.28, 24.3], [0.88, 3.46, 24.37], [2.38, 2.44, 24.48], [-4.77, 9.38, 26.34], [2.98, 3.37, 25.88], [-7.92, 6.14, 25.89], [-7.28, 7.07, 27.24], [1.0, 3.49, 27.45], [-5.62, 6.67, 27.59], [-1.24, 1.44, 7.29], [-3.59, 3.41, 7.27], [-2.42, 2.43, 7.89], [4.84, 4.88, 8.89], [-1.72, 3.44, 9.22], [1.72, 6.31, 9.22], [-2.42, 2.44, 10.63], [-3.93, 3.47, 10.74], [-0.92, 1.4, 10.74], [1.51, 6.3, 11.83], [-1.51, 3.46, 11.82], [-0.0, 7.31, 11.96], [2.42, 4.88, 13.37], [-4.24, 3.46, 13.37], [-0.6, 1.42, 13.37], [-0.0, 2.44, 14.76], [-1.51, 3.46, 14.94], [1.51, 6.29, 14.94], [-0.91, 1.42, 15.98], [-3.93, 3.46, 15.98], [-2.42, 2.44, 16.16], [4.84, 4.88, 17.56], [-1.82, 3.46, 17.56], [1.82, 6.29, 17.56], [-2.42, 2.44, 18.96], [-3.93, 3.46, 19.14], [-0.91, 1.42, 19.14], [1.51, 6.29, 20.18], [-1.51, 3.46, 20.18], [-4.84, 2.44, 20.36], [2.42, 4.88, 21.76], [-4.24, 3.46, 21.76], [-0.6, 1.42, 21.76], [-0.03, 2.44, 23.13], [-1.54, 3.48, 23.28], [1.51, 6.26, 23.41], [-0.94, 1.5, 24.48], [-3.96, 3.47, 24.38], [-2.42, 2.51, 24.5], [0.1, 4.92, 25.96], [-1.89, 3.73, 25.86], [-3.1, 1.66, 26.21], [-2.9, 3.13, 27.15], [-4.26, 3.94, 27.58], [-1.89, 3.23, 28.48], [-0.98, 6.91, 53.21], [-1.35, 4.85, 52.91], [0.94, 5.04, 52.07], [-3.29, 6.82, 51.94], [-5.3, 6.38, 51.88], [0.61, 2.9, 51.14], [-1.88, 5.4, 50.95], [2.59, 3.36, 50.56], [0.0, 5.96, 50.15], [-3.67, 7.19, 49.84], [-5.72, 6.81, 49.87], [-0.14, 3.65, 49.37], [2.11, 3.82, 48.41], [-7.89, 6.58, 48.38], [-0.64, 6.61, 48.27], [-2.85, 6.39, 48.12], [-2.56, 8.52, 47.32], [-0.91, 4.43, 46.98], [1.13, 4.81, 46.86], [-7.24, 5.9, 46.5], [-2.24, 5.79, 45.96], [2.93, 3.0, 45.83], [-1.76, 7.75, 45.28], [-0.45, 3.97, 44.92], [1.6, 4.35, 44.81], [-6.43, 5.13, 44.47], [-6.19, 7.32, 43.61], [1.31, 2.2, 43.55], [-1.11, 7.07, 43.38], [-1.35, 4.88, 43.32], [0.83, 5.13, 42.46], [-3.24, 6.79, 42.12], [-5.29, 6.41, 42.01], [0.66, 2.87, 41.65], [-1.92, 5.43, 41.1], [2.6, 3.35, 40.97], [0.03, 5.9, 40.43], [-3.71, 7.25, 40.07], [-5.76, 6.87, 39.96], [-0.14, 3.65, 39.61], [2.04, 3.89, 38.75], [-7.89, 6.58, 38.7], [-0.63, 6.58, 38.53], [-2.81, 6.33, 38.48], [-2.56, 8.52, 37.62], [-0.91, 4.43, 37.28], [1.13, 4.81, 37.16], [-7.24, 5.9, 36.8], [-2.24, 5.79, 36.26], [2.93, 3.0, 36.13], [-1.76, 7.75, 35.58], [-0.45, 3.97, 35.22], [1.6, 4.35, 35.11], [-6.43, 5.13, 34.77], [-6.15, 7.27, 33.95], [1.36, 2.2, 33.8], [-1.11, 7.09, 33.69], [-1.41, 4.94, 33.62], [0.8, 5.13, 32.74], [-3.39, 6.83, 32.16], [-5.42, 6.39, 32.25], [0.87, 2.95, 31.84], [-1.96, 5.41, 31.49], [2.76, 3.5, 30.96], [0.01, 5.92, 30.94], [-3.86, 7.26, 30.22], [-5.8, 6.67, 30.03], [0.05, 3.93, 30.14], [2.12, 4.4, 29.15], [-7.82, 6.55, 28.86], [-3.4, 4.47, 53.21], [-3.77, 2.41, 52.91], [-1.49, 2.6, 52.07], [-5.72, 4.38, 51.94], [-7.72, 3.95, 51.88], [3.03, 5.33, 51.14], [-4.3, 2.96, 50.95], [0.16, 0.92, 50.56], [-2.42, 3.52, 50.15], [-6.1, 4.75, 49.84], [-8.15, 4.37, 49.87], [2.28, 6.09, 49.37], [-0.32, 1.38, 48.41], [-5.46, 9.02, 48.38], [-3.06, 4.17, 48.27], [-5.27, 3.95, 48.12], [-4.99, 6.09, 47.32], [-3.33, 1.99, 46.98], [-1.29, 2.37, 46.86], [-4.82, 8.34, 46.5], [-4.66, 3.35, 45.96], [0.51, 0.56, 45.83], [-4.18, 5.31, 45.28], [-2.87, 1.53, 44.92], [-0.83, 1.91, 44.81], [-4.01, 7.57, 44.47], [-8.61, 4.88, 43.61], [3.74, 4.64, 43.55], [-3.53, 4.64, 43.38], [-3.77, 2.44, 43.32], [-1.59, 2.69, 42.46], [-5.67, 4.35, 42.12], [-7.71, 3.97, 42.01], [3.09, 5.31, 41.65], [-4.34, 2.99, 41.1], [0.18, 0.91, 40.97], [-2.39, 3.46, 40.43], [-6.13, 4.81, 40.07], [-8.18, 4.43, 39.96], [2.28, 6.09, 39.61], [-0.39, 1.45, 38.75], [-5.47, 9.02, 38.7], [-3.05, 4.14, 38.53], [-5.23, 3.89, 38.48], [-4.99, 6.09, 37.62], [-3.33, 1.99, 37.28], [-1.29, 2.37, 37.16], [-4.82, 8.34, 36.8], [-4.66, 3.35, 36.26], [0.51, 0.56, 36.13], [-4.18, 5.31, 35.58], [-2.87, 1.53, 35.22], [-0.83, 1.91, 35.11], [-4.01, 7.57, 34.77], [-8.56, 4.84, 33.96], [3.77, 4.64, 33.81], [-3.53, 4.63, 33.74], [-3.81, 2.51, 33.63], [-1.62, 2.7, 32.66], [-5.79, 4.35, 32.25], [-7.86, 4.0, 32.23], [3.27, 5.41, 31.9], [-4.28, 3.04, 31.52], [0.21, 1.09, 30.95], [-2.41, 3.47, 30.83], [-6.19, 4.69, 30.27], [-8.18, 4.38, 30.03], [2.13, 6.17, 30.17], [-0.23, 1.93, 28.98], [4.0, 4.95, 28.3]], "relaxed_positions_A": [[-1.24, 6.32, 7.29], [-3.59, 8.29, 7.27], [-2.42, 7.31, 7.89], [-0.0, 4.88, 8.89], [-6.57, 3.44, 9.22], [-3.12, 6.31, 9.22], [-2.42, 7.31, 10.63], [-3.93, 8.35, 10.74], [-0.92, 6.28, 10.74], [-3.33, 6.3, 11.83], [-6.36, 3.46, 11.82], [-4.84, 7.31, 11.96], [-2.42, 4.88, 13.37], [-4.24, 8.34, 13.37], [-0.6, 6.29, 13.37], [0.0, 7.32, 14.76], [-6.36, 3.46, 14.94], [-3.33, 6.29, 14.94], [-0.91, 6.29, 15.98], [-3.93, 8.34, 15.98], [-2.42, 7.32, 16.16], [0.0, 4.88, 17.56], [-6.66, 3.46, 17.56], [-3.02, 6.29, 17.56], [-2.42, 7.32, 18.96], [-3.93, 8.34, 19.14], [-0.91, 6.29, 19.14], [-3.33, 6.29, 20.18], [-6.36, 3.46, 20.18], [-4.84, 7.32, 20.36], [-2.42, 4.88, 21.76], [-4.24, 8.34, 21.76], [-0.6, 6.29, 21.76], [0.0, 7.31, 23.15], [-6.38, 3.43, 23.27], [-3.36, 6.29, 23.36], [-0.92, 6.27, 24.36], [-3.95, 8.34, 24.43], [-2.42, 7.33, 24.5], [-5.0, 5.26, 26.04], [-6.43, 3.45, 25.81], [-3.0, 6.43, 26.02], [-2.05, 7.37, 27.22], [-2.96, 8.51, 27.98], [-0.94, 6.3, 27.83], [-6.09, 6.32, 7.29], [1.26, 3.41, 7.27], [-7.26, 7.31, 7.89], [-4.85, 4.88, 8.89], [3.12, 3.44, 9.22], [-7.97, 6.31, 9.22], [-7.27, 7.31, 10.63], [0.92, 3.47, 10.74], [-5.76, 6.28, 10.74], [-8.17, 6.3, 11.83], [3.33, 3.46, 11.82], [-0.0, 2.44, 11.96], [-7.27, 4.88, 13.37], [0.6, 3.46, 13.37], [-5.45, 6.29, 13.37], [-4.84, 7.32, 14.76], [3.33, 3.46, 14.94], [-8.18, 6.29, 14.94], [-5.75, 6.29, 15.98], [0.91, 3.46, 15.98], [-7.27, 7.32, 16.16], [-4.84, 4.88, 17.56], [3.02, 3.46, 17.56], [-7.87, 6.29, 17.56], [2.42, 2.44, 18.96], [0.91, 3.46, 19.14], [-5.75, 6.29, 19.14], [-8.18, 6.29, 20.18], [3.33, 3.46, 20.18], [0.0, 2.44, 20.36], [-7.27, 4.88, 21.76], [0.6, 3.46, 21.76], [-5.45, 6.29, 21.76], [-4.87, 7.34, 23.15], [3.31, 3.46, 23.3], [-8.22, 6.29, 23.31], [-5.8, 6.27, 24.3], [0.88, 3.47, 24.37], [2.38, 2.43, 24.52], [-4.78, 9.39, 26.41], [3.0, 3.37, 25.87], [-7.89, 6.14, 25.91], [-7.3, 7.09, 27.3], [1.02, 3.48, 27.49], [-5.62, 6.72, 27.63], [-1.24, 1.44, 7.29], [-3.59, 3.41, 7.27], [-2.42, 2.43, 7.89], [4.84, 4.88, 8.89], [-1.72, 3.44, 9.22], [1.72, 6.31, 9.22], [-2.42, 2.44, 10.63], [-3.93, 3.47, 10.74], [-0.92, 1.4, 10.74], [1.51, 6.3, 11.83], [-1.51, 3.46, 11.82], [-0.0, 7.31, 11.96], [2.42, 4.88, 13.37], [-4.24, 3.46, 13.37], [-0.6, 1.42, 13.37], [0.0, 2.44, 14.76], [-1.51, 3.46, 14.94], [1.51, 6.29, 14.94], [-0.91, 1.42, 15.98], [-3.93, 3.46, 15.98], [-2.42, 2.44, 16.16], [4.84, 4.88, 17.56], [-1.82, 3.46, 17.56], [1.82, 6.29, 17.56], [-2.42, 2.44, 18.96], [-3.93, 3.46, 19.14], [-0.91, 1.42, 19.14], [1.51, 6.29, 20.18], [-1.51, 3.46, 20.18], [-4.84, 2.44, 20.36], [2.42, 4.88, 21.76], [-4.24, 3.46, 21.76], [-0.6, 1.42, 21.76], [-0.03, 2.44, 23.16], [-1.54, 3.47, 23.27], [1.51, 6.27, 23.4], [-0.95, 1.49, 24.46], [-3.95, 3.48, 24.35], [-2.43, 2.51, 24.52], [0.1, 4.93, 26.05], [-1.89, 3.75, 25.84], [-3.07, 1.68, 26.17], [-2.86, 3.13, 27.17], [-4.25, 3.91, 27.56], [-1.86, 3.23, 28.49], [-0.9, 6.91, 53.28], [-1.27, 4.84, 52.99], [1.01, 5.03, 52.15], [-3.22, 6.81, 52.01], [-5.23, 6.38, 51.95], [0.68, 2.89, 51.22], [-1.81, 5.4, 51.03], [2.66, 3.35, 50.64], [0.08, 5.95, 50.23], [-3.6, 7.19, 49.92], [-5.65, 6.8, 49.94], [-0.06, 3.65, 49.44], [2.18, 3.82, 48.49], [-7.81, 6.58, 48.45], [-0.56, 6.6, 48.34], [-2.78, 6.38, 48.2], [-2.49, 8.52, 47.39], [-0.84, 4.43, 47.05], [1.21, 4.8, 46.94], [-7.16, 5.9, 46.58], [-2.17, 5.78, 46.03], [3.0, 2.99, 45.91], [-1.69, 7.74, 45.36], [-0.37, 3.96, 44.99], [1.67, 4.34, 44.88], [-6.36, 5.13, 44.54], [-6.11, 7.31, 43.68], [1.39, 2.19, 43.62], [-1.03, 7.07, 43.46], [-1.27, 4.87, 43.4], [0.91, 5.12, 42.54], [-3.17, 6.78, 42.2], [-5.22, 6.4, 42.09], [0.74, 2.86, 41.72], [-1.84, 5.42, 41.17], [2.68, 3.34, 41.05], [0.1, 5.89, 40.51], [-3.64, 7.24, 40.14], [-5.68, 6.86, 40.03], [-0.07, 3.64, 39.68], [2.11, 3.88, 38.82], [-7.81, 6.57, 38.77], [-0.55, 6.57, 38.61], [-2.74, 6.33, 38.56], [-2.49, 8.52, 37.69], [-0.84, 4.43, 37.35], [1.21, 4.8, 37.24], [-7.16, 5.9, 36.88], [-2.17, 5.78, 36.33], [3.0, 2.99, 36.21], [-1.69, 7.74, 35.66], [-0.37, 3.96, 35.29], [1.67, 4.34, 35.18], [-6.36, 5.13, 34.84], [-6.09, 7.25, 34.01], [1.42, 2.18, 33.87], [-1.03, 7.09, 33.76], [-1.35, 4.95, 33.76], [0.89, 5.12, 32.84], [-3.31, 6.82, 32.25], [-5.35, 6.4, 32.31], [0.84, 2.91, 31.95], [-1.88, 5.42, 31.57], [2.77, 3.48, 31.03], [0.08, 5.94, 31.08], [-3.78, 7.25, 30.28], [-5.73, 6.68, 30.11], [0.07, 3.91, 30.2], [2.06, 4.38, 29.27], [-7.83, 6.5, 28.9], [-3.32, 4.47, 53.28], [-3.7, 2.4, 52.99], [-1.41, 2.59, 52.15], [-5.64, 4.37, 52.01], [-7.65, 3.94, 51.95], [3.11, 5.33, 51.22], [-4.23, 2.96, 51.03], [0.24, 0.92, 50.64], [-2.35, 3.51, 50.23], [-6.02, 4.75, 49.92], [-8.07, 4.36, 49.94], [2.36, 6.09, 49.44], [-0.24, 1.38, 48.49], [-5.39, 9.01, 48.45], [-2.98, 4.16, 48.34], [-5.2, 3.94, 48.2], [-4.91, 6.08, 47.39], [-3.26, 1.99, 47.05], [-1.21, 2.36, 46.94], [-4.74, 8.33, 46.58], [-4.59, 3.34, 46.03], [0.58, 0.55, 45.91], [-4.11, 5.3, 45.36], [-2.8, 1.52, 44.99], [-0.75, 1.9, 44.88], [-3.94, 7.56, 44.54], [-8.54, 4.88, 43.68], [3.81, 4.63, 43.62], [-3.46, 4.63, 43.46], [-3.69, 2.43, 43.4], [-1.52, 2.69, 42.54], [-5.59, 4.34, 42.2], [-7.64, 3.96, 42.09], [3.16, 5.3, 41.72], [-4.26, 2.99, 41.17], [0.26, 0.9, 41.05], [-2.32, 3.46, 40.51], [-6.06, 4.8, 40.14], [-8.1, 4.42, 40.03], [2.35, 6.08, 39.68], [-0.31, 1.45, 38.82], [-5.39, 9.01, 38.77], [-2.97, 4.13, 38.61], [-5.16, 3.89, 38.56], [-4.91, 6.08, 37.69], [-3.26, 1.99, 37.35], [-1.21, 2.36, 37.24], [-4.74, 8.33, 36.88], [-4.59, 3.34, 36.33], [0.58, 0.55, 36.21], [-4.11, 5.3, 35.66], [-2.8, 1.52, 35.29], [-0.75, 1.9, 35.18], [-3.94, 7.56, 34.84], [-8.5, 4.81, 34.02], [3.83, 4.62, 33.88], [-3.46, 4.64, 33.8], [-3.74, 2.52, 33.76], [-1.5, 2.69, 32.75], [-5.7, 4.36, 32.34], [-7.78, 3.99, 32.3], [3.29, 5.37, 31.99], [-4.21, 3.04, 31.61], [0.25, 1.06, 31.01], [-2.34, 3.48, 30.93], [-6.1, 4.7, 30.33], [-8.08, 4.36, 30.12], [2.21, 6.18, 30.22], [-0.27, 1.85, 29.07], [3.94, 4.92, 28.31]], "largest_force_eV_per_A": 0.15}, "notes_on_the_results": {"warnings": ["Zr₃N₄'s bare levels, and so the dipole, are those of its partly filled plane, and may be far from a real surface's. So may the line-up, where the crystals hardly bond.", "The joined cell has rearranged, moving an atom of O in CdAs₂O₆ by 2.3 Å, and another search could end elsewhere.", "The crystals have begun to react or mix, and the values include that. These atoms have lost at least half of their shortest bonds to their own crystal, and are bonded to the other: 1 N of Zr₃N₄ (from Zr to Cd).", "Alone, the slab of CdAs₂O₆ has rearranged, moving an atom of O by 1.3 Å. Its bare levels are that slab's, and the work is measured against it."]}, "run_times": ["structure search with the learned potential PET-MAD and D3 (275 atoms): 831 s on 16 vCPUs (AMD EPYC).", "r²SCAN+rVV10 potentials and edges of a bulk crystal in our DFT code, 2 runs (9 to 28 atoms): 6 s each on 16 vCPUs (AMD EPYC).", "HSE06 band edges of a bulk crystal in our DFT code (9 atoms): 12 s on 16 vCPUs (AMD EPYC).", "HSE06 band edges of a bulk crystal in our DFT code (28 atoms): 8 s on 60 vCPUs (Intel Xeon).", "r²SCAN+rVV10 relaxation of a slab in our DFT code, 7 runs (135 to 275 atoms): 200 to 2,614 s each on 16 vCPUs (AMD EPYC).", "r²SCAN+rVV10 single point of a slab in our DFT code, 7 runs (135 to 275 atoms): 66 to 596 s each on 16 vCPUs (AMD EPYC, Intel Xeon)."]}